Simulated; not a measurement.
{"formula": "Y7Pd2Zn", "space_group": "P4/mbm", "property": "Bader charges", "method": {"name": "r²SCAN, with Bader's analysis of the density", "program": "our DFT code", "known_error": "In our tests on over 100 crystals, our DFT code's and VASP's mean charges of an element differed by 0.01 e in the median, and by about 0.3 e at most, in perchlorates, where our DFT code's match a calculation with all the electrons."}, "notes": ["Sites are numbered by element in the order of the structure's list, and are given only where an element's atoms differ by 0.05 e or more.", "A Bader charge is not an oxidation state: in a salt it's usually smaller, and in an alloy it also counts how the atoms share the space.", "Our own script averages the atoms' charges, and gives any maximum of the density on a bond between two like atoms of a non-metal or metalloid to those atoms.", "Electrons between the atoms, as in an electride, count as an atom's unless the density has a maximum there."], "caution": "The crystal's structure or ground state is in some doubt; see the notes after the results.", "structure": {"cell": {"a": 12.046, "c": 3.709}, "sites": [["Y", "2c", 0, 0.5, 0.5], ["Y", "4g", 0.185, 0.685, 0], ["Y", "8j", 0.0554, 0.1992, 0.5], ["Pd", "4g", 0.3694, 0.8694, 0], ["Zn", "2a", 0, 0, 0]], "relaxed_in": "r²SCAN", "starting_structure": "a guess, made by putting other elements into another crystal's structure, and relaxing or resizing it with learned potentials"}, "values": {"mean_charges_e": {"Y": 0.99, "Pd": -2.38, "Zn": -2.16}, "charges_of_unlike_sites_e": {"Y1": 1.23, "Y2": 0.65, "Y3": 1.1}, "mean_basin_volumes_Å3": {"Y": 23.3, "Pd": 35.0, "Zn": 36.1}}, "ground_state": {"method": "r²SCAN", "program": "our DFT code", "energy_above_hull_meV_per_atom": 6, "magnetic_order": "ferromagnetic", "kind_of_order_is_decided_in_this_method": false}, "notes_on_the_results": {"notes": ["The remaining notes are on the crystal's structure and ground state.", "The magnetic order is undecided, since the lowest states are too close to rank with confidence. DFT often gives a metal weak moments that the real one lacks, so this one's may not be real."]}, "run_times": {"this_property": ["Our DFT code, r²SCAN single point with Bader charges (20 atoms, 162 k-points, spin-polarised): 89 s on 16 vCPUs (AMD EPYC)."]}}